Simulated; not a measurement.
{"series": "Thermal ALD on Ni₂Al₃(10-11) from Ni(CH2CHCH2)Cp", "what_changes": "the co-reactant", "about": "These values are gathered from the members' own records, and the series may have further members that aren't given here. A pair of members is compared in the methods that have both. The methods disagree on it if two put it in opposite orders, each by more than any stated margin, and it's otherwise too close to tell if one is within that margin. Signs are counted likewise. A percentage is null where the mean size is within the margin. Agreement between methods doesn't show that they're right.", "quantities": [{"quantity": "the width of the film's window of self-limited growth up to 400 °C, in K (25 for each temperature in it)", "methods_and_checks": ["Our own mean-field simulations of thermal ALD on one face of the film, every 25 °C from 50 to 650 °C, with rate constants from plane-wave DFT: rev-vdW-DF2's structures and vibrations, and each functional's single points. Doses are 10 Pa of the precursor for 2 s and 100 Pa of each co-reactant for 10 s. optB88-vdW is close kin to rev-vdW-DF2, and RPBE has no dispersion, which can give a molecule a false barrier to landing. The model has only the film's own surface and buries free carbon only where a quantity says so, so it can miss the decomposition that ends a real window. It assumes that by-products never return, so that an uphill cycle can run, that a dose of Si or B limits itself, and that just one layer of a compound film can react in a cycle, and mixes freely. It also assumes that H and a co-reactant's own species don't crowd the precursor's, though in DFT's layers they do. Many windows rest on that, so a note gives rev-vdW-DF2's value with shared crowding where it differs. Each cycle has its own list of steps, whose choice can change a carbon-bearing precursor's growth hundreds of times, and decide whether there is any. A full layer can jam, since a step's products need their whole size in it, which can give a false lack of growth. Growth can be very sensitive to those sizes: making one residue 7% smaller cut one cycle's a hundredfold, and giving fragments that differ only in H their own sizes, in place of one, moved some onsets by over 200 K, in several functionals alike. Growth counts as the film's where it's near its composition, the precursor doesn't go on depositing with its residues, and no one foreign solid stays favoured, with over one atom a nm² of its foreign elements on the face, through all the doses (in unlimited growth, the precursor's) of the last cycle, or of most of the last ones where they swing. One usually is after some dose, so a real film may be impure. Growth doesn't count as self-limited where a longer dose of the precursor, or of a co-reactant with Al or Zn, was found to raise the deposit steeply, to several layers. All four functionals put every checked deposition from a halide, a carbonyl or RuO4 too far uphill, by about half of its enthalpy's mean size, so a lack of growth, or etching, may be false even where they agree. This model missed our pass mark against published processes (70% of each outcome right, and temperatures within 50 K, better than guessing their median and 75% in order). So did an earlier version, whose cases guided its changes. It ran at its own doses, on flat faces, and is fitted to no case, but wasn't built blind to any. Growth counted, self-limited or not, at any temperature that the paper tried, unless one foreign solid stayed favoured. The figures are rev-vdW-DF2's. Its new cases are too few for a pass. Of 6 processes that grew the metal, it grew it in 3, but all of those are just old cases with one more dose. In 6 that grew an oxide or a nitride, it grew no metal, but nothing else either. For 7 precursors, its temperatures of decomposition were a mean 219 K from the published ones (42% of the absolute temperature; +162 K with its sign), or 120 K (23%; +40 K) if their carbon can become graphite, against 85 K for guessing their median. Many of the published ones are only upper bounds, and one is disputed. On the old cases, which are no test of the changes, it grew the metal in 19 of the 24 that did (RPBE in 4, and rev-vdW-DF2 in 2 if every adsorbate crowds every other), and wrongly in 3 of the 11 that didn't. It was off by 78 K (16%; +58 K) in 18 lowest reported temperatures of growth, against 47 K for guessing, and by 267 K (50%; +255 K) in 8 of decomposition, or 126 K (24%; +37 K) with graphite, against 86 K. Temperatures outside 50 to 650 °C count as those ends, and without graphite 9 of the 15 precursors didn't decompose below 650 °C. Most of the processes that grew the metal burn the ligands of Ru, Rh or Ir, and none confirms the model's growth from a chloride, or of a silicide or an aluminide. The model also missed our pass mark on published processes for Co, Cu, Ni, Pt, W and four nitrides, with no silicide or aluminide among them. They were listed beforehand, but the model was then changed after runs on closely related cycles, and a few weren't calculated. In rev-vdW-DF2 it grew the metal in 13 of 15 that did (7 if every adsorbate crowds every other, and 4 in RPBE), though two of those were only a Cu precursor's own decomposition. The count stayed at 13 until more of nitrogen's steps were added, which made it 14, but that came after these results had been seen, so the gain is no test. It grew the metal in just 2 of 12 more that had been set aside as poorer tests. It grew a conducting nitride in 2 of 10 that did, and only from 450 °C. Of 28 that gave an oxide, another nitride or nothing, it wrongly grew the conductor in 11 (4 with that crowding), and nothing in 14. With O₂ or O₃ as the only co-reactant, all 12 processes of Co, Cu, Ni and W really gave oxides, but it gave the metal in 7. It was off by a mean 122 K (23% of the absolute temperature; +89 K with its sign) in 11 lowest reported temperatures of growth, most of all on the nitrides, against 79 K for guessing their median. In 11 temperatures of decomposition, many only bounds and none on Cu or Ni, it was off by 264 K (51%; +264 K), or 135 K (26%; +84 K) with graphite, against 66 K. Those figures count as 650 °C the 2 that didn't grow below that, and the 7 that didn't decompose (1 with graphite)."], "members": [{"member": "Al(C2H5)3", "note": "Any metal from the precursor by itself grows at this compound face's rates, though it would soon cover the face, so such growth may be false. The precursor's carbon has no sink in the model's main runs, so any that stays shuts the face, and limits the growth by assumption. A lack of deposition by the precursor alone, or a window's upper end, is therefore no sign that it's stable. In the other limit, if its carbon can also become graphite with no barrier, which may be too easy, the precursor alone first goes on depositing at 550 °C in rev-vdW-DF2. Only bare C atoms and chains become graphite, so any other fragments can jam the face, and delay that by over 100 K.", "rev-vdW-DF2": 0.0, "r²SCAN+rVV10": 0.0, "optB88-vdW": 0.0, "RPBE": 0.0}, {"member": "Al(CH3)2Cl and then H2", "note": "Any metal from the precursor by itself grows at this compound face's rates, though it would soon cover the face, so such growth may be false. The precursor's carbon has no sink in the model's main runs, so any that stays shuts the face, and limits the growth by assumption. A lack of deposition by the precursor alone, or a window's upper end, is therefore no sign that it's stable. In the other limit, if its carbon can also become graphite with no barrier, which may be too easy, the precursor alone first goes on depositing at 550 °C in rev-vdW-DF2. Only bare C atoms and chains become graphite, so any other fragments can jam the face, and delay that by over 100 K.", "rev-vdW-DF2": 0.0, "r²SCAN+rVV10": 0.0, "optB88-vdW": 0.0, "RPBE": 0.0}, {"member": "Al(CH3)3", "note": "Any metal from the precursor by itself grows at this compound face's rates, though it would soon cover the face, so such growth may be false. The precursor's carbon has no sink in the model's main runs, so any that stays shuts the face, and limits the growth by assumption. A lack of deposition by the precursor alone, or a window's upper end, is therefore no sign that it's stable. In the other limit, if its carbon can also become graphite with no barrier, which may be too easy, the precursor alone first goes on depositing at 550 °C in rev-vdW-DF2. Only bare C atoms and chains become graphite, so any other fragments can jam the face, and delay that by over 100 K.", "rev-vdW-DF2": 0.0, "r²SCAN+rVV10": 0.0, "optB88-vdW": 0.0, "RPBE": 0.0}, {"member": "Al(CH3)3 and then H2", "note": "Any metal from the precursor by itself grows at this compound face's rates, though it would soon cover the face, so such growth may be false. The precursor's carbon has no sink in the model's main runs, so any that stays shuts the face, and limits the growth by assumption. A lack of deposition by the precursor alone, or a window's upper end, is therefore no sign that it's stable. In the other limit, if its carbon can also become graphite with no barrier, which may be too easy, the precursor alone first goes on depositing at 550 °C in rev-vdW-DF2. Only bare C atoms and chains become graphite, so any other fragments can jam the face, and delay that by over 100 K.", "rev-vdW-DF2": 0.0, "r²SCAN+rVV10": 0.0, "optB88-vdW": 0.0, "RPBE": 0.0}, {"member": "Al(CH3CH(CH2)CH3)3", "note": "Any metal from the precursor by itself grows at this compound face's rates, though it would soon cover the face, so such growth may be false. The precursor's carbon has no sink in the model's main runs, so any that stays shuts the face, and limits the growth by assumption. A lack of deposition by the precursor alone, or a window's upper end, is therefore no sign that it's stable. In the other limit, if its carbon can also become graphite with no barrier, which may be too easy, the precursor alone first goes on depositing at 550 °C in rev-vdW-DF2. Only bare C atoms and chains become graphite, so any other fragments can jam the face, and delay that by over 100 K.", "rev-vdW-DF2": 0.0, "r²SCAN+rVV10": 0.0, "optB88-vdW": 0.0, "RPBE": 0.0}, {"member": "Al(N(CH3)2)3 and then H2", "note": "Any metal from the precursor by itself grows at this compound face's rates, though it would soon cover the face, so such growth may be false. The precursor's carbon has no sink in the model's main runs, so any that stays shuts the face, and limits the growth by assumption. A lack of deposition by the precursor alone, or a window's upper end, is therefore no sign that it's stable. In the other limit, if its carbon can also become graphite with no barrier, which may be too easy, the precursor alone first goes on depositing at 550 °C in rev-vdW-DF2. Only bare C atoms and chains become graphite, so any other fragments can jam the face, and delay that by over 100 K. At 375 to 400 °C in rev-vdW-DF2; 400 °C in optB88-vdW the cycles don't settle, but swing, and their mean is given. Such swings need the model's uniform layer, and may not be real.", "rev-vdW-DF2": 0.0, "r²SCAN+rVV10": 0.0, "optB88-vdW": 0.0, "RPBE": 0.0}, {"member": "AlCl3 and then H2", "note": "Any metal from the precursor by itself grows at this compound face's rates, though it would soon cover the face, so such growth may be false. The precursor's carbon has no sink in the model's main runs, so any that stays shuts the face, and limits the growth by assumption. A lack of deposition by the precursor alone, or a window's upper end, is therefore no sign that it's stable. In the other limit, if its carbon can also become graphite with no barrier, which may be too easy, the precursor alone first goes on depositing at 550 °C in rev-vdW-DF2. Only bare C atoms and chains become graphite, so any other fragments can jam the face, and delay that by over 100 K.", "rev-vdW-DF2": 0.0, "r²SCAN+rVV10": 0.0, "optB88-vdW": 0.0, "RPBE": 0.0}, {"member": "AlH(CH3)2", "note": "Any metal from the precursor by itself grows at this compound face's rates, though it would soon cover the face, so such growth may be false. The precursor's carbon has no sink in the model's main runs, so any that stays shuts the face, and limits the growth by assumption. A lack of deposition by the precursor alone, or a window's upper end, is therefore no sign that it's stable. In the other limit, if its carbon can also become graphite with no barrier, which may be too easy, the precursor alone first goes on depositing at 550 °C in rev-vdW-DF2. Only bare C atoms and chains become graphite, so any other fragments can jam the face, and delay that by over 100 K.", "rev-vdW-DF2": 0.0, "r²SCAN+rVV10": 0.0, "optB88-vdW": 0.0, "RPBE": 0.0}, {"member": "AlH3(N(CH3)3)", "note": "Any metal from the precursor by itself grows at this compound face's rates, though it would soon cover the face, so such growth may be false. The precursor's carbon has no sink in the model's main runs, so any that stays shuts the face, and limits the growth by assumption. A lack of deposition by the precursor alone, or a window's upper end, is therefore no sign that it's stable. In the other limit, if its carbon can also become graphite with no barrier, which may be too easy, the precursor alone first goes on depositing at 550 °C in rev-vdW-DF2. Only bare C atoms and chains become graphite, so any other fragments can jam the face, and delay that by over 100 K. No calculated solid limits how fast AlH3 can leave, so that volatility is assumed.", "rev-vdW-DF2": 0.0, "r²SCAN+rVV10": 0.0, "optB88-vdW": 0.0, "RPBE": 0.0}, {"member": "AlI3 and then H2", "note": "Any metal from the precursor by itself grows at this compound face's rates, though it would soon cover the face, so such growth may be false. The precursor's carbon has no sink in the model's main runs, so any that stays shuts the face, and limits the growth by assumption. A lack of deposition by the precursor alone, or a window's upper end, is therefore no sign that it's stable. In the other limit, if its carbon can also become graphite with no barrier, which may be too easy, the precursor alone first goes on depositing at 550 °C in rev-vdW-DF2. Only bare C atoms and chains become graphite, so any other fragments can jam the face, and delay that by over 100 K.", "rev-vdW-DF2": 0.0, "r²SCAN+rVV10": 0.0, "optB88-vdW": 0.0, "RPBE": 0.0}], "agreement": {"margin": 25.0, "all methods but RPBE": {"on_each_member's_sign": {"agree": 0, "disagree": 0, "too_close_to_tell": 10}, "on_each_pair's_order": {"agree": 0, "disagree": 0, "too_close_to_tell": 45}}, "all methods": {"on_each_member's_sign": {"agree": 0, "disagree": 0, "too_close_to_tell": 10}, "on_each_pair's_order": {"agree": 0, "disagree": 0, "too_close_to_tell": 45}}, "r²SCAN+rVV10 against rev-vdW-DF2": {"on_each_member's_sign": {"agree": 0, "disagree": 0, "too_close_to_tell": 10}, "on_each_pair's_order": {"agree": 0, "disagree": 0, "too_close_to_tell": 45}, "mean_difference": 0.0, "mean_absolute_difference_as_percent_of_the_mean_size": null, "mean_absolute_difference_in_changes_between_members_as_percent_of_their_mean_size": null}, "optB88-vdW against rev-vdW-DF2": {"on_each_member's_sign": {"agree": 0, "disagree": 0, "too_close_to_tell": 10}, "on_each_pair's_order": {"agree": 0, "disagree": 0, "too_close_to_tell": 45}, "mean_difference": 0.0, "mean_absolute_difference_as_percent_of_the_mean_size": null, "mean_absolute_difference_in_changes_between_members_as_percent_of_their_mean_size": null}, "RPBE against rev-vdW-DF2": {"on_each_member's_sign": {"agree": 0, "disagree": 0, "too_close_to_tell": 10}, "on_each_pair's_order": {"agree": 0, "disagree": 0, "too_close_to_tell": 45}, "mean_difference": 0.0, "mean_absolute_difference_as_percent_of_the_mean_size": null, "mean_absolute_difference_in_changes_between_members_as_percent_of_their_mean_size": null}}}]}